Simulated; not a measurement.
{"formula": "Er5O4(SeO3)2Cl3", "space_group": "C2/m", "property": "band gap", "method": {"name": "HSE06, without phonons or spin–orbit coupling", "program": "our DFT code", "known_error": "In our tests on crystals other than halides to which it gave 4 to 6 eV, HSE06 missed 14 measured band gaps by 0.4 eV on average, nearly always too narrow, and 28 edges of absorption by as much, either way."}, "notes": ["HSE06's band edges were sought on its k-mesh, at points where the ground state's bands lie at or near their edges, and where its own levels pointed to a narrower gap. So a place that symmetry doesn't fix is usually taken from those bands, and is only rough.", "Real 4f levels can lie within the gap, and absorb light below it.", "Coordinates of k are in the reciprocal axes of the conventional cell.", "The remaining notes are on the crystal's structure and ground state.", "Er is calculated as trivalent, with its 4f electrons held in the core, so their moment and levels are left out. Its PAW file is pslibrary's, regenerated with an added f projector that was set by agreement with VASP."], "structure": {"cell": {"a": 11.905, "b": 5.402, "c": 9.716, "beta": 90.96}, "sites": [["Er", "2a", 0, 0, 0], ["Er", "4i", 0.2869, 0, 0.8981], ["Er", "4i", 0.404, 0, 0.2322], ["Se", "4i", 0.0944, 0, 0.3181], ["Cl", "2d", 0, 0.5, 0.5], ["Cl", "4i", 0.1635, 0, 0.6523], ["O", "4i", 0.2312, 0, 0.2926], ["O", "8j", 0.0595, 0.2389, 0.2032], ["O", "8j", 0.1435, 0.2546, 0.9406]], "relaxed_in": "r²SCAN", "starting_structure": "a guess, made by putting other elements into another crystal's structure, and relaxing or resizing it with learned potentials"}, "values": {"band_gap_eV": 5.42, "gap_type": "indirect", "valence_top_at": "Γ", "conduction_bottom_at": "near k = (0.02, 0.53, −0.5)", "least_direct_gap_eV": 5.69, "least_direct_gap_at": "zone-boundary point k = (0.5, 0.5, −0.5)"}, "ground_state": {"method": "r²SCAN", "program": "our DFT code", "energy_above_hull_meV_per_atom": 9, "band_gap_eV": 4.35, "magnetic_order_without_4f_moments": "none"}, "run_times": {"this_property": ["Our DFT code, HSE06 single point with band energies (20 atoms, 24 k-points, bands at 6 k-points): 4.8 min on 16 vCPUs (Intel Xeon)."]}}